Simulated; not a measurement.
{"formula": "YPoI", "space_group": "Pmmn", "property": "band gap", "method": {"name": "HSE06, without phonons or spin–orbit coupling, but for the values that name the coupling", "program": "dft", "known_error": "We have no test against measurement on compounds of Po or At, and in our tests on 56 of Tl, Pb or Bi, HSE06 without spin–orbit coupling missed the measured gap by 0.5 eV on average, and was usually too wide."}, "notes": ["The change that spin–orbit coupling makes to the gap is from HSE06 made self-consistent with it.", "In our tests on 16 gaps under 4 eV, HSE06 with the coupling was 0.2 eV narrower than measured on average, and it can be 1 eV narrower in an ionic crystal.", "Coordinates of k are in the reciprocal axes of the conventional cell.", "The remaining notes are on the crystal's structure and ground state.", "Nearly all the compounds of Po from which the hull is built are copies of like elements' compounds, so a missing competing phase is likelier than usual.", "The ground state's two gaps alone don't show whether spin–orbit coupling has inverted the bands."], "values": {"band_gap_eV": 1.56, "gap_type": "indirect", "valence_top_at": "zone-boundary point k = (0, 0, 0.5)", "conduction_bottom_at": "zone-boundary point k = (0.5, 0, 0)", "least_direct_gap_eV": 1.66, "least_direct_gap_at": "Γ", "band_gap_with_spin_orbit_eV": 0.98, "least_direct_gap_with_spin_orbit_eV": 1.08}, "structure": {"origin_choice": 2, "cell": {"a": 4.35, "b": 6.254, "c": 8.656}, "sites": [["Y", "2a", 0.25, 0.25, 0.1328], ["Po", "2b", 0.25, 0.75, 0.1316], ["I", "2b", 0.25, 0.75, 0.6219]], "relaxed_in": "r²SCAN+rVV10", "starting_structure": "a guess, made by putting other elements into another crystal's structure, with its cell estimated from like compounds, by learned potentials and a fit to DFT's volumes"}, "ground_state": {"method": "r²SCAN+rVV10", "program": "dft", "energy_above_hull_meV_per_atom": 10, "band_gap_eV": 1.24, "band_gap_with_spin_orbit_eV": 0.72, "magnetic_order": "none"}, "run_times": {"this_property": ["HSE06 single point with band energies, 2 runs (6 atoms): 24 s (45 k-points, bands at 4 k-points) and 42 s (90 k-points, bands at 3 k-points) on 16 vCPUs (Intel Xeon).", "HSE06+SOC single point with band energies (6 atoms, 45 k-points, bands at 3 k-points): 3.0 min on 16 vCPUs (AMD EPYC).", "Together these used 65 vCPU-minutes."]}}